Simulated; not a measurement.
{"subject": "Segregation of As to the Σ7 (321)[-111] symmetric tilt boundary of Mo (bcc)", "series": ["Guests at the Σ7 (321)[-111] symmetric tilt boundary of Mo (bcc), in which the guest changes", "As at the grain boundaries of Mo (bcc), in which the boundary changes", "As at the Σ7 (321)[-111] symmetric tilt boundary of bcc metals, in which the host changes"], "method": "Plane-wave PAW r²SCAN, at a cutoff of 450 eV, with no spin–orbit coupling, zero-point energy or entropy. The periodic cell has 150 sites and one guest for every 0.93 nm² of the boundary, 9.3 Å from its images. Its size is fixed, and its second boundary, whose atoms are held, is 12.9 Å away. The learned potential PET-MAD proposed forms at the boundary from 24 starts. r²SCAN relaxed 6 of those forms, mostly the likeliest to be lowest. The perfect crystal, in a cell of 128 sites, was searched likewise. The starts had the guest both on sites and in holes, and an atom that it replaces goes to the perfect crystal. A guest beside a vacancy wasn't tried, and a large one may lie lower there. Relaxations ran to 0.015 eV/Å, looser than the program's default, on 4 k-points with a Gaussian smearing of 0.25 eV. Each energy is a single point on 26 k-points, at a smearing of 0.15 eV, with a search for lower electronic states, extrapolated to no smearing. In those the program solves a few k-points and interpolates to the rest, which isn't its default, and the search's trials take a coarser mesh. The other cells' meshes are about as dense. The other methods are such single points on r²SCAN's lowest structures, scaled to their own volume of Mo: PBEsol (300 eV, lengths × 0.9932) and RPBE (300 eV, lengths × 1.008). Neighbours are an element's atoms up to 1.25 times as far as its nearest. A segregation energy is a form's energy less that of the guest's lowest form in the perfect crystal, so a negative one means that the boundary binds it. Whether the guest would dissolve or precipitate isn't tested.", "known_errors": "In our tests on 14 cases in metals, twice the area moved the lowest segregation energy by 0.04 eV on average (6% of the mean size, and at most 0.20 eV), and the change in the work of separation by 0.05 eV on average (5% of the mean size, and at most 0.39 eV). Harder searches on other potentials found a form over 0.05 eV lower, in the bulk or at the boundary, in none of 40 random cases, and on the faces in 1 of 40.", "lab_check": "This sort missed its lab check, of segregation energies in metals. Differences between guests' enthalpies in one metal were off by 0.43 eV, or 139% of their measured size. The median of three of our higher-energy boundaries stood for a polycrystal. Ours is the lowest site's energy at 0 K, while a measurement is made hot, and averages over many sites.", "clean_boundary": {"method": "r²SCAN", "crystal": "bcc", "sigma": 7, "disorientation_deg": 38.21, "energy_J_m2": 1.988, "excess_volume_A": 0.24, "work_of_separation_J_m2": 4.53, "roomiest_hole_radius_A": 2.08, "roomiest_hole_radius_in_the_bulk_A": 1.76, "repeat_in_coincidence_cells": 1, "found_by": "A search of 2,444 trials on interatomic potentials, ranked by the learned PET-MAD, varied the grains' slide, the boundary's number of atoms and its repeat, at the crystal's composition. r²SCAN relaxed the lowest candidates, and this is the lowest of those that ended soundly, or the simplest that ties with it."}, "in_the_perfect_crystal": [{"form": "in place of Mo", "r²SCAN": {"site_without_the_guest": {"neighbours": "14 Mo at a mean 2.91 Å", "Voronoi_volume_A3": 15.6}, "guest_to_neighbours_A": {"Mo": [2.75, 2.75, 2.75, 2.75, 2.75, 2.75, 2.75, 2.75, 3.14, 3.14, 3.14, 3.14, 3.14, 3.14]}, "guest_Voronoi_volume_A3": 15.9, "largest_move_of_the_host_A": 0.02, "guest_Bader_charge_e": -0.84}}], "at_the_boundary": [{"form": "in place of Mo, 0.5 Å from the plane (the tightest site)", "such_places_per_nm2": 5.38, "r²SCAN": {"site_without_the_guest": {"neighbours": "11 Mo at a mean 2.80 Å", "Voronoi_volume_A3": 15.5}, "guest_to_neighbours_A": {"Mo": [2.51, 2.56, 2.62, 2.69, 2.72, 2.73, 2.78, 2.87, 2.97, 3.05, 3.11]}, "guest_Voronoi_volume_A3": 15.3, "largest_move_of_the_host_A": 0.08, "guest_Bader_charge_e": -0.92, "segregation_energy_eV": -1.27}}, {"form": "in place of Mo, 1.8 Å from the plane", "such_places_per_nm2": 5.38, "r²SCAN": {"site_without_the_guest": {"neighbours": "11 Mo at a mean 2.80 Å", "Voronoi_volume_A3": 15.7}, "guest_to_neighbours_A": {"Mo": [2.53, 2.54, 2.69, 2.69, 2.7, 2.72, 2.79, 2.84, 2.97, 2.98, 3.05]}, "guest_Voronoi_volume_A3": 15.3, "largest_move_of_the_host_A": 0.14, "guest_Bader_charge_e": -0.91, "segregation_energy_eV": -1.19}}, {"form": "in place of Mo, 0.8 Å from the plane", "such_places_per_nm2": 5.38, "r²SCAN": {"site_without_the_guest": {"neighbours": "13 Mo at a mean 2.92 Å", "Voronoi_volume_A3": 16.4}, "guest_to_neighbours_A": {"Mo": [2.62, 2.77, 2.78, 2.78, 2.78, 2.79, 2.83, 2.85, 3.03, 3.15, 3.21, 3.23]}, "guest_Voronoi_volume_A3": 16.7, "largest_move_of_the_host_A": 0.08, "guest_Bader_charge_e": -0.87, "segregation_energy_eV": -0.65}}, {"form": "in place of Mo, 0.9 Å from the plane (the roomiest site)", "such_places_per_nm2": 5.38, "r²SCAN": {"site_without_the_guest": {"neighbours": "12 Mo at a mean 2.96 Å", "Voronoi_volume_A3": 18.0}, "guest_to_neighbours_A": {"Mo": [2.69, 2.69, 2.71, 2.73, 2.85, 2.88, 3.04, 3.04, 3.1, 3.17, 3.34]}, "guest_Voronoi_volume_A3": 18.1, "largest_move_of_the_host_A": 0.12, "guest_Bader_charge_e": -0.78, "segregation_energy_eV": -0.57}}, {"form": "interstitial, 0.6 Å from the plane", "such_places_per_nm2": 5.38, "r²SCAN": {"nearest_site_of_the_clean_cell_A": 1.81, "guest_to_neighbours_A": {"Mo": [2.35, 2.43, 2.45, 2.54, 2.56, 2.62, 2.66, 2.85]}, "guest_Voronoi_volume_A3": 14.3, "largest_move_of_the_host_A": 0.54, "guest_Bader_charge_e": -0.98, "segregation_energy_eV": -0.5}}, {"form": "in place of Mo, 2.0 Å from the plane", "such_places_per_nm2": 5.38, "r²SCAN": {"site_without_the_guest": {"neighbours": "13 Mo at a mean 2.88 Å", "Voronoi_volume_A3": 15.7}, "guest_to_neighbours_A": {"Mo": [2.58, 2.64, 2.72, 2.75, 2.77, 2.78, 2.79, 2.87, 2.98, 3.01, 3.12, 3.15]}, "guest_Voronoi_volume_A3": 15.8, "largest_move_of_the_host_A": 0.17, "guest_Bader_charge_e": -0.83, "segregation_energy_eV": -0.47}}], "lowest_form": {"segregation_energy_eV": {"r²SCAN": -1.27, "PBEsol": -1.14, "RPBE": -1.13}, "agreement": "The methods agree on the sign. In r²SCAN, PBEsol and RPBE the boundary binds the guest. They span 0.14 eV, or 11% of the largest."}, "cohesion": {"method": "The cell is parted at the weakest cut that was found for the clean boundary (others may be as weak) by 13 Å of vacuum, with a dipole correction, and relaxed. The change in the work of separation is the guest's energy on the faces less that in its lowest form at the boundary (Rice and Wang's measure), so a positive one strengthens it and a negative one embrittles it. This is ideal brittle parting, with no plasticity, and it matters only as far as the guest gathers there. r²SCAN relaxed 2 of the potential's forms on the faces.", "lab_check": "This sort passed its lab check, of the sign of a guest's effect on cohesion in metals. Most of those measurements are loose, and the size of the change is unchecked.", "with_the_guest_in_its_lowest_form_on_or_just_under_either_face": {"form": "in place of Mo, in the outermost plane of a face", "r²SCAN": {"site_without_the_guest": {"neighbours": "8 Mo at a mean 2.80 Å"}, "guest_to_neighbours_A": {"Mo": [2.67, 2.71, 2.73, 2.77, 2.79, 3.01, 3.09, 3.17]}, "largest_move_of_the_host_A": 0.07, "guest_Bader_charge_e": -0.86, "change_in_work_function_eV": -0.01, "segregation_energy_eV": -3.04}, "change_in_work_of_separation_eV_per_guest": {"r²SCAN": -1.77, "PBEsol": -1.64, "RPBE": -1.68}, "at_this_coverage": {"r²SCAN": {"J_m2": -0.31, "percent_of_the_clean_work": -6.7}}, "agreement": "The methods agree on the sign. In r²SCAN, PBEsol and RPBE it lowers the work of separation of the boundary. They span 0.13 eV, or 7% of the largest."}, "with_the_guest_left_where_that_cut_finds_it": "the same form"}, "structure": {"about": "The lowest form at the boundary, relaxed in r²SCAN, in Å, from the guest outwards. The boundary is normal to z.", "cell": [[7.276, 6.806, 0.0], [-6.367, 6.806, 0.0], [0.0, 0.0, 25.746]], "atoms": "As 0.00 0.00 0.00; Mo -1.01 -0.21 -2.29; Mo -0.93 -0.54 2.32; Mo 0.91 1.97 1.47; Mo 2.69 0.03 -0.02; Mo 0.95 -2.53 0.30; Mo 0.88 2.23 -1.31; Mo -2.78 0.00 -0.04; Mo 1.69 -0.22 -2.31; Mo 1.79 -0.54 2.30; Mo -1.84 1.96 1.44; Mo -1.81 -2.50 0.36; Mo -1.86 2.25 -1.32; Mo -0.06 -2.63 -2.95; Mo -0.01 1.44 3.96; Mo -0.03 -2.93 3.06; Mo -0.07 1.80 -3.87; Mo 0.02 4.30 0.36; Mo -3.66 -0.54 2.33; Mo 3.64 1.98 1.47; Mo -3.73 -0.20 -2.35; Mo 3.66 -2.50 0.37; Mo 3.62 2.24 -1.33; Mo 2.67 -2.62 -2.91; Mo -2.79 -2.61 -2.91; Mo 0.84 -0.66 -4.72; Mo -0.94 -4.58 -1.34; Mo 0.89 -1.00 4.79; Mo -2.73 1.44 3.95; Mo 2.72 1.45 3.96; Mo 2.71 -2.93 3.05; Mo 2.66 1.80 -3.86; Mo -0.93 3.88 3.06; Mo 4.45 -0.21 -2.34; Mo -2.76 -2.92 3.06; Mo 1.78 -4.57 -1.32; Mo -2.78 1.80 -3.87; Mo 2.74 4.28 0.35; Mo 4.53 -0.54 2.32; Mo -0.92 -4.83 1.46; Mo -1.89 -0.66 -4.74; Mo -4.56 1.97 1.46; Mo -0.97 4.19 -2.91; Mo -1.83 -1.01 4.81; Mo 1.79 3.88 3.07; Mo 1.76 4.19 -2.90; Mo 5.39 0.00 -0.03; Mo -5.51 0.01 -0.03; Mo 3.56 -0.66 -4.71; Mo 3.61 -1.00 4.78; Mo 0.85 -5.00 -3.89; Mo -0.98 -3.07 -5.52; Mo 1.75 -3.07 -5.52; Mo -0.98 1.31 -6.38; Mo -1.88 -5.00 -3.88; Mo -0.93 0.94 6.47; Mo 0.88 3.38 5.62; Mo -4.61 -0.65 -4.74; Mo -0.94 -3.42 5.62; Mo -4.56 -1.00 4.80; Mo 0.84 3.74 -5.52; Mo 0.90 -5.36 3.96; Mo 0.89 6.27 2.32; Mo 1.75 1.31 -6.39; Mo 1.80 0.93 6.47; Mo -1.85 3.38 5.61; Mo 1.80 -3.42 5.61; Mo -6.46 -0.21 -2.34; Mo 5.45 1.44 3.96; Mo -1.89 3.74 -5.52; Mo -3.71 -3.07 -5.52; Mo -0.06 -1.13 -7.24; Mo 3.61 3.38 5.62; Mo -0.02 -1.50 7.34; Mo -3.66 0.94 6.47; Mo -3.71 1.31 -6.39; Mo -0.02 5.80 4.80; Mo -0.06 6.15 -4.73; Mo 2.66 -1.13 -7.24; Mo -2.79 -1.13 -7.25; Mo 4.47 1.31 -6.38; Mo 4.52 0.94 6.47; Mo 2.71 -1.50 7.34; Mo -2.75 -1.50 7.35; Mo -0.07 -5.50 -6.39; Mo -0.03 2.90 8.13; Mo -0.07 3.26 -8.06; Mo -0.02 -5.87 6.48; Mo 0.83 -3.55 -8.06; Mo 0.83 0.82 -8.90; Mo -1.90 -3.55 -8.07; Mo 2.70 2.90 8.13; Mo 0.87 0.43 8.99; Mo 0.88 -3.91 8.13; Mo -2.76 2.90 8.13; Mo 2.65 3.26 -8.06; Mo 5.39 -1.13 -7.24; Mo -0.94 5.31 7.34; Mo -1.89 0.82 -8.90; Mo -2.80 3.26 -8.07; Mo -5.52 -1.13 -7.25; Mo -1.86 0.43 8.99; Mo -1.85 -3.91 8.13; Mo 1.79 5.31 7.34; Mo 3.56 0.82 -8.90; Mo 3.60 0.43 8.99; Mo -0.96 -1.61 -9.80; Mo -4.62 0.82 -8.90; Mo 1.76 -1.61 -9.80; Mo -4.59 0.43 8.99; Mo -0.96 -1.95 9.96; Mo 1.77 -1.95 9.96; Mo -3.69 -1.61 -9.80; Mo -0.99 -5.99 -8.90; Mo -3.69 -1.95 9.96; Mo -0.92 2.44 10.52; Mo 4.49 -1.61 -9.80; Mo 1.81 2.44 10.52; Mo -0.97 2.81 -10.54; Mo 6.33 0.43 8.99; Mo 1.75 2.81 -10.54; Mo 4.50 -1.95 9.96; Mo 0.86 4.85 9.96; Mo 0.85 5.19 -9.80; Mo -0.06 -4.00 -10.54; Mo -0.01 -4.37 10.52; Mo -3.65 2.44 10.52; Mo -0.06 0.32 -11.40; Mo -3.70 2.81 -10.54; Mo -0.08 0.02 11.56; Mo -2.79 -4.00 -10.54; Mo 2.67 0.31 -11.40; Mo 4.54 2.44 10.52; Mo -2.79 0.32 -11.40; Mo 2.65 0.02 11.56; Mo -2.81 0.02 11.56; Mo 5.40 0.32 -11.40; Mo -5.52 0.31 -11.40; Mo 0.82 -2.01 -12.50; Mo 5.37 0.02 11.56; Mo -1.91 -2.01 -12.50; Mo -5.54 0.02 11.56; Mo 0.88 2.28 12.84; Mo 3.54 -2.01 -12.50; Mo -1.85 2.28 12.84; Mo -0.09 4.80 -12.50; Mo -4.64 -2.01 -12.50; Mo 3.61 2.28 12.84; Mo -0.94 -4.53 12.84; Mo 1.79 -4.53 12.84"}, "run_times": ["relaxations with the learned potential PET-MAD, which propose the guest's sites, 3 runs (128 to 150 atoms): 108 to 206 s each on 16 vCPUs (AMD EPYC).", "r²SCAN relaxation, 13 runs (128 to 151 atoms): 177 to 1,027 s each on 8 vCPUs (AMD EPYC, AMD EPYC 9755, Intel Xeon).", "r²SCAN single point, with a search for lower electronic states, in the DFT code, 8 runs (128 to 151 atoms): 340 to 1,691 s each on 16 vCPUs (AMD EPYC, Intel Xeon, Intel Xeon 6975P-C).", "PBEsol stresses of the perfect crystal, for its lattice, in the DFT code (1 atoms): 5 s on 16 vCPUs (AMD EPYC).", "PBEsol single point, with a search for lower electronic states, in the DFT code, 2 runs (128 atoms): 144 to 219 s each on 16 vCPUs (AMD EPYC).", "RPBE stresses of the perfect crystal, for its lattice, in the DFT code (1 atoms): 4 s on 16 vCPUs (AMD EPYC).", "RPBE single point, with a search for lower electronic states, in the DFT code, 2 runs (128 atoms): 100 to 532 s each on 16 vCPUs (AMD EPYC, Intel Xeon).", "r²SCAN single point, with a search for lower electronic states, in the DFT code, 2 runs (150 atoms): 36 to 58 s each on one H200.", "PBEsol single point, with a search for lower electronic states, in the DFT code, 2 runs (150 atoms): 22 to 29 s each on one H100.", "PBEsol single point, with a search for lower electronic states, in the DFT code, 2 runs (150 atoms): 22 to 25 s each on one H200.", "RPBE single point, with a search for lower electronic states, in the DFT code, 2 runs (150 atoms): 21 to 31 s each on one H100.", "RPBE single point, with a search for lower electronic states, in the DFT code, 2 runs (150 atoms): 26 to 27 s each on one H200.", "r²SCAN relaxation (150 atoms): 15 s on one H200.", "r²SCAN relaxation, 3 runs (150 to 151 atoms): 21 to 34 s each on one H100.", "r²SCAN single point, with a search for lower electronic states, in the DFT code, 2 runs (150 to 151 atoms): 70 to 86 s each on one H100."]}